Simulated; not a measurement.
{"series": "Wet etching by HF with H₃O⁺, with 3 further water molecules: M(OSiH₃)₂(OH)–OSiH₃", "what_changes": "the element M", "about": "These values are gathered from the members' own records, and the series may have further members that aren't given here. A pair of members is compared in the methods that have both. The methods disagree on it if two put it in opposite orders, each by more than any stated margin, and it's otherwise too close to tell if one is within that margin. Signs are counted likewise. A percentage is null where the mean size is within the margin. Agreement between methods doesn't show that they're right.", "quantities": [{"quantity": "the free-energy barrier at 25 °C, in kJ/mol, as the largest rise from the separate reactants, their complex or an intermediate", "methods_and_checks": ["Each cluster is a free molecule, whose name gives the bond that breaks after a dash, or as atoms 1 and 2 of its SMILES, and one step's rate isn't a film's etch rate. The functionals' values are def2-TZVPD single points by PySCF 2.15.1, in SMD water unless another continuum is named, on B3LYP-D4's structures, which a learned potential proposed, and with B3LYP-D4's vibrations. Any CCSD(T) is Psi4 1.11's DLPNO, with MP2's correction to the basis limit and ωB97M-V's solvation. The separate reactants are the cluster alone, and the etchant with its waters, each at 1 mol/L but for water, which is pure. Every method's barrier is along the path whose top is the lowest found by ωB97M-V, though it may start from a minimum beside that path, and every method's highest free energy is on that same path, which needn't be the lowest by the other methods. These calculations missed their check against measurements. ωB97M-V's barriers are 13 kJ/mol (17%) off on average for molecules in water, and order 49 of 53 clearly different pairs rightly, but its differences are about as far off as the measured ones are large. Against films' etch rates it's 27 kJ/mol (30%) off for Si, Ge and their compounds, and 44 (54%) too low for metals' oxides. It orders only 24 of 35 clear pairs of films rightly, and wrongly makes nitride faster than silica in dilute HF, and Ge slower than Si in H₂O₂.", "The etchant's parts start together, and the cost of bringing them together from a dilute bath is left out.", {"for": ["Ti(OSiH₃)₂(OH)–OSiH₃", "Zr(OSiH₃)₂(OH)–OSiH₃", "Hf(OSiH₃)₂(OH)–OSiH₃"], "about": "A metal starts with at most four neighbours here, fewer than it has in many solids, and so may react far more easily than its film. Its levels include its uptake of water, which is taken to be fast, so they aren't like for like with a nonmetal's. It can take up only the case's own few waters, which it shares with any second metal, so it may still have too few."}], "members": [{"member": "Si(OSiH₃)₂(OH)–OSiH₃", "note": "Associative. Its zero leaves out the coming together of HF and H₃O⁺ from a dilute bath, whose free energy is +21 kJ/mol by ωB97M-V at 1 mol/L, from three waters round each.", "ωB97M-V": 68.4, "PBE0-D3(BJ)": 73.9, "r²SCAN-D4": 66.9, "LC-ωPBE-D3(BJ)": 73.8, "CCSD(T)": 78.2, "ωB97M-V in C-PCM": 80.4}, {"member": "Ti(OSiH₃)₂(OH)–OSiH₃", "note": "Binding first. Its zero leaves out the coming together of HF and H₃O⁺ from a dilute bath, whose free energy is +21 kJ/mol by ωB97M-V at 1 mol/L, from three waters round each.", "ωB97M-V": 37.5, "PBE0-D3(BJ)": 30.4, "r²SCAN-D4": 31.4, "LC-ωPBE-D3(BJ)": 36.3, "ωB97M-V in C-PCM": 37.2}, {"member": "Zr(OSiH₃)₂(OH)–OSiH₃", "note": "Binding first. Its zero leaves out the coming together of HF and H₃O⁺ from a dilute bath, whose free energy is +21 kJ/mol by ωB97M-V at 1 mol/L, from three waters round each. Its record lists a doubt.", "ωB97M-V": 28.8, "PBE0-D3(BJ)": 38.9, "LC-ωPBE-D3(BJ)": 35.1, "ωB97M-V in C-PCM": 27.3}, {"member": "Hf(OSiH₃)₂(OH)–OSiH₃", "note": "Binding first. Its zero leaves out the coming together of HF and H₃O⁺ from a dilute bath, whose free energy is +21 kJ/mol by ωB97M-V at 1 mol/L, from three waters round each.", "ωB97M-V": 29.0, "PBE0-D3(BJ)": 37.2, "r²SCAN-D4": 33.1, "ωB97M-V in C-PCM": 29.9}]}, {"quantity": "the path's highest free energy above the separate reactants at 25 °C, in kJ/mol", "methods_and_checks": ["Each cluster is a free molecule, whose name gives the bond that breaks after a dash, or as atoms 1 and 2 of its SMILES, and one step's rate isn't a film's etch rate. The functionals' values are def2-TZVPD single points by PySCF 2.15.1, in SMD water unless another continuum is named, on B3LYP-D4's structures, which a learned potential proposed, and with B3LYP-D4's vibrations. Any CCSD(T) is Psi4 1.11's DLPNO, with MP2's correction to the basis limit and ωB97M-V's solvation. The separate reactants are the cluster alone, and the etchant with its waters, each at 1 mol/L but for water, which is pure. Every method's barrier is along the path whose top is the lowest found by ωB97M-V, though it may start from a minimum beside that path, and every method's highest free energy is on that same path, which needn't be the lowest by the other methods. These calculations missed their check against measurements. ωB97M-V's barriers are 13 kJ/mol (17%) off on average for molecules in water, and order 49 of 53 clearly different pairs rightly, but its differences are about as far off as the measured ones are large. Against films' etch rates it's 27 kJ/mol (30%) off for Si, Ge and their compounds, and 44 (54%) too low for metals' oxides. It orders only 24 of 35 clear pairs of films rightly, and wrongly makes nitride faster than silica in dilute HF, and Ge slower than Si in H₂O₂.", "The etchant's parts start together, and the cost of bringing them together from a dilute bath is left out.", {"for": ["Ti(OSiH₃)₂(OH)–OSiH₃", "Zr(OSiH₃)₂(OH)–OSiH₃", "Hf(OSiH₃)₂(OH)–OSiH₃"], "about": "A metal starts with at most four neighbours here, fewer than it has in many solids, and so may react far more easily than its film. Its levels include its uptake of water, which is taken to be fast, so they aren't like for like with a nonmetal's. It can take up only the case's own few waters, which it shares with any second metal, so it may still have too few."}], "members": [{"member": "Si(OSiH₃)₂(OH)–OSiH₃", "ωB97M-V": 68.4, "PBE0-D3(BJ)": 73.9, "r²SCAN-D4": 66.9, "LC-ωPBE-D3(BJ)": 73.8, "CCSD(T)": 78.2, "ωB97M-V in C-PCM": 80.4}, {"member": "Ti(OSiH₃)₂(OH)–OSiH₃", "ωB97M-V": 6.5, "PBE0-D3(BJ)": 22.8, "r²SCAN-D4": 13.6, "LC-ωPBE-D3(BJ)": 16.7, "ωB97M-V in C-PCM": 6.6}, {"member": "Zr(OSiH₃)₂(OH)–OSiH₃", "ωB97M-V": -37.2, "PBE0-D3(BJ)": -8.8, "LC-ωPBE-D3(BJ)": -25.4}, {"member": "Hf(OSiH₃)₂(OH)–OSiH₃", "ωB97M-V": -45.4, "PBE0-D3(BJ)": -21.0, "r²SCAN-D4": -32.9, "LC-ωPBE-D3(BJ)": -36.8, "ωB97M-V in C-PCM": -63.7}]}]}